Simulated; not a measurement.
{"interface": "coincidence interface of Ir(111) with N-terminated TiN(111)", "series": ["Clean interfaces of Ir(111) with liners and caps", "Clean interfaces of conductors with N-terminated TiN(111)"], "method": "Plane-wave PAW r²SCAN in our DFT code, at 0 K, with a smooth cutoff centred on 570 eV. The cell is a superlattice of 184 atoms and 102 Å², with no vacuum. The wire, Ir, has its own lattice, and its partner is strained to fit. The atoms and the period were relaxed with 3×3 k-points in the plane and 0.25 eV of Gaussian smearing. The works are from single points with 4×4 k-points and 0.2 eV, extrapolated to no smearing, each with a search for lower electronic states, magnetic ones included. The superlattice's k-points are staggered along z on purpose, for which our DFT code can warn of an asymmetric mesh. A parted cell has 13 Å of vacuum and a dipole correction, and was shaken and relaxed, with the atoms at the superlattice's second interface held. No reconstruction of a bare face was searched for. r²SCAN+rVV10, PBEsol and RPBE are single points on those structures, scaled to their own volumes of Ir.", "search": "The learned potentials PET-MAD-XS and PET-MAD proposed forms of a slab, in two independent searches. They made 76 relaxations and 96 short anneals, over translations of one crystal and over the number of Ir atoms at the interface. DFT's low forms then had 16 anneals of 20 ps on another learned potential. The orientation and the partner's termination were chosen, and not searched. The interface was kept sharp, so mixing and reaction weren't tried. r²SCAN relaxed 23 of the forms. The lowest (on the finer mesh, where several were close), or a more symmetric one within 0.03 eV of it, was closed into the superlattice, whose second interface is as cut. That was relaxed again when shaken, and with the potential's likeliest vacancies and extra Ir atoms. Nothing there was over 0.05 eV lower.", "known_errors": "On the same structures of nine interfaces with small repeats and no magnetic metal, two of them with compound wires, VASP's r²SCAN (with rVV10 for one), on other k-points, gave works of separation within 0.05 J/m², and within 1.4%, of our DFT code's. In 12 interfaces with elemental wires that were drawn at random, and in five on SiO2, further anneals of twice the length, from another seed, found no form over 0.05 eV lower. No conductor's thickness was tested. A real liner is often amorphous, off its formula, oxidised or mixed with the wire, and a small cell has no widely spaced misfit dislocations.", "lab_check": "This sort missed its lab check, of works of adhesion. Differences between pairs were off by 1.35 J/m², or 143% of their measured size. Ours was the weakest of the one to three interfaces that we calculated for a pair. Those are at 0 K, and their bare faces can be far more reactive than real ones, while most measurements were made hot.", "works": {"about": "The work of adhesion parts the two materials, and leaves a perfect face of Ir, for which any atoms come from or go to its bulk. Where the interface had moved the partner's atoms far, its face was also relaxed as cut, and the lower one counts. The work of separation leaves each face with the atoms that it had at the interface, in the nearest minimum, which needn't be their lowest. The last work parts the wire itself, and leaves its 13 nearest atoms in the cell on the partner, in the nearest minimum.", "work_of_adhesion_J_m2": {"r²SCAN": 1.86, "r²SCAN+rVV10": 2.51, "PBEsol": 2.22, "RPBE": 1.18}, "work_of_separation_J_m2": {"r²SCAN": 2.52, "r²SCAN+rVV10": 3.21, "PBEsol": 2.96, "RPBE": 1.77}, "work_of_parting_within_the_wire_J_m2": {"r²SCAN": 4.74, "r²SCAN+rVV10": 5.56, "PBEsol": 5.13, "RPBE": 3.91}, "weaker_cut_by_the_works_of_separation_and_of_parting": {"between the materials": ["r²SCAN", "r²SCAN+rVV10", "PBEsol", "RPBE"]}}, "r²SCAN": {"surface_cells_of_wire_and_partner": [16, 13], "angle_between_their_shortest_lattice_vectors_deg": 13.9, "wire_strain_percent": 0, "partner_principal_strains_percent": [0.8, 0.8], "wire_thickness_A": 12.8, "partner_thickness_A": 8.9, "wire_atoms_in_a_full_layer": 16, "wire_atoms_added_at_the_interface": -3, "wires_outer_layers": [{"atoms": 13, "spacing_from_the_partners_first_layer_A": 1.87}], "pairs_across_the_interface": {"Ir-N": {"shortest_A": 1.98, "within_2.54_A": {"pairs_per_nm2": 12.7, "mean_A": 2.0}}, "Ir-Ti": {"shortest_A": 2.95, "within_3.61_A": {"pairs_per_nm2": 29.3, "mean_A": 3.27}}}, "layers": {"the wire's first layer": {"Ir": {"atoms": 13, "bader_charge_e": 0.24, "range_of_heights_A": 0.04}}, "the partner's first layer": {"N": {"atoms": 13, "bader_charge_e": -1.41, "range_of_heights_A": 0.25}}, "the wire's middle": {"Ir": {"atoms": 32, "bader_charge_e": 0.0}}, "the partner's middle": {"N": {"atoms": 26, "bader_charge_e": -1.78}, "Ti": {"atoms": 13, "bader_charge_e": 1.91}}}, "work_functions_of_the_bare_faces_eV": {"wire": 5.54, "partner, as strained": 6.64}, "with_more_or_fewer_of_the_wires_atoms": {"about": "These are on the relaxations' mesh, with atoms taken from or given to bulk Ir. The search's slabs have only about 8 Å of the wire, with a free face, and could slide and rebuild. The defects began in the wire's first two layers, and were relaxed with the period and the second interface held, so the two can differ.", "lowest_formation_energy_found_in_the_superlattice_eV": {"vacancy": 0.7, "extra atom": 0.1}, "lowest_slab_found_by_atoms_added_eV": {"-3": 0.0, "-2": 0.07, "-1": 0.17, "0": 0.49, "+1": 4.82}}}, "structure": {"about": "The superlattice's repeat, relaxed in r²SCAN, in Å. The interface is at z = 10.88, with the wire below it, and x is the wire's [-101].", "cell": [[10.875, 0.0, 0.0], [-5.437, 9.418, 0.0], [0.025, 1.084, 21.751]], "atoms": ["Ir 2.491 1.342 1.102", "Ir 7.891 1.321 1.106", "Ir 5.217 6.076 1.106", "Ir 5.186 1.371 1.109", "Ir -4.261 8.402 1.110", "Ir 1.109 3.664 1.111", "Ir -0.200 6.029 1.111", "Ir -0.231 1.310 1.112", "Ir 3.824 3.707 1.113", "Ir -1.559 8.415 1.115", "Ir 3.865 8.394 1.132", "Ir 1.125 8.410 1.136", "Ir 2.484 6.030 1.138", "Ir -1.599 3.646 1.146", "Ir 6.524 3.718 1.147", "Ir -2.896 6.067 1.152", "Ir 6.565 0.552 3.320", "Ir 5.220 7.618 3.320", "Ir 9.285 0.546 3.327", "Ir 2.499 7.617 3.328", "Ir 1.125 0.558 3.332", "Ir 6.578 5.258 3.333", "Ir -0.241 2.903 3.335", "Ir 1.136 5.262 3.335", "Ir 7.923 2.898 3.339", "Ir 2.476 2.909 3.340", "Ir 3.860 5.272 3.341", "Ir 3.836 0.561 3.347", "Ir 5.210 2.903 3.349", "Ir -2.948 7.614 3.352", "Ir -0.219 7.623 3.353", "Ir -1.589 5.256 3.358", "Ir 2.500 4.489 5.549", "Ir -1.582 6.836 5.552", "Ir 5.216 4.468 5.555", "Ir 6.574 6.819 5.556", "Ir 5.202 9.183 5.556", "Ir -0.212 4.481 5.558", "Ir 1.138 6.840 5.560", "Ir -0.244 9.195 5.561", "Ir 2.485 9.189 5.562", "Ir 9.284 2.116 5.562", "Ir 3.837 2.131 5.563", "Ir 6.555 2.118 5.563", "Ir -2.961 9.192 5.565", "Ir 3.859 6.829 5.567", "Ir 1.130 2.126 5.570", "Ir 7.941 4.467 5.573", "Ir 3.879 3.704 7.760", "Ir -2.931 6.017 7.769", "Ir -0.210 6.075 7.773", "Ir -1.556 3.666 7.773", "Ir 3.859 8.404 7.774", "Ir -4.348 8.378 7.775", "Ir 1.110 8.437 7.777", "Ir -0.255 1.337 7.778", "Ir 7.908 1.314 7.779", "Ir 5.223 5.972 7.780", "Ir 2.529 6.088 7.781", "Ir 5.155 1.360 7.781", "Ir -1.638 8.413 7.782", "Ir 1.193 3.746 7.785", "Ir 6.576 3.649 7.793", "Ir 2.441 1.374 7.813", "Ir 1.223 5.410 9.933", "Ir 2.496 7.875 9.933", "Ir 6.383 0.714 9.934", "Ir -0.287 7.712 9.935", "Ir 6.699 5.066 9.935", "Ir -1.496 5.220 9.935", "Ir 2.743 3.135 9.937", "Ir -3.045 7.526 9.939", "Ir 0.005 2.925 9.946", "Ir 5.096 7.344 9.947", "Ir 8.160 2.712 9.947", "Ir -4.640 9.797 9.959", "Ir 3.602 0.569 9.970", "N 3.723 3.611 11.661", "N 4.623 6.564 11.744", "N 5.914 1.408 11.761", "N 2.556 8.674 11.763", "N 5.437 9.457 11.767", "N 8.749 2.161 11.781", "N 6.661 4.401 11.803", "N 0.770 2.870 11.810", "N 1.648 5.758 11.845", "N 2.976 0.674 11.866", "N -3.315 7.272 11.899", "N -0.380 7.925 11.906", "N -1.300 5.085 11.912", "Ti 4.240 1.925 12.618", "Ti 4.943 4.850 12.631", "Ti 2.068 4.047 12.687", "Ti 7.094 2.694 12.715", "Ti 2.928 6.993 12.728", "Ti 1.273 1.171 12.757", "Ti 5.851 7.761 12.764", "Ti 0.899 9.158 12.770", "Ti -0.883 3.360 12.778", "Ti 3.771 9.912 12.791", "Ti 0.001 6.228 12.800", "Ti -2.028 8.430 12.808", "Ti 7.903 5.581 12.815", "N 5.429 3.126 14.044", "N 3.362 5.304 14.052", "N 2.506 2.418 14.061", "N 4.189 8.208 14.074", "N 7.531 0.953 14.079", "N -0.430 1.696 14.085", "N -0.824 9.653 14.100", "N 6.267 6.041 14.107", "N 1.272 7.480 14.109", "N 8.349 3.859 14.112", "N 0.410 4.585 14.114", "N -3.770 8.937 14.115", "N -1.677 6.757 14.154", "Ti 3.783 3.619 15.217", "Ti 5.862 1.402 15.262", "Ti -2.506 10.146 15.263", "Ti 0.802 2.908 15.266", "Ti 4.622 6.537 15.281", "Ti 1.718 5.798 15.282", "Ti 5.402 9.445 15.293", "Ti 2.530 8.674 15.295", "Ti 6.683 4.336 15.297", "Ti 8.742 2.158 15.300", "Ti -0.388 7.946 15.327", "Ti -3.363 7.261 15.328", "Ti -1.268 5.080 15.333", "N 4.183 1.918 16.432", "N 2.109 4.106 16.436", "N 1.244 1.216 16.448", "N 5.022 4.816 16.461", "N 7.108 2.636 16.484", "N -0.841 3.385 16.485", "N -2.096 8.450 16.485", "N 5.833 7.729 16.494", "N 0.019 6.285 16.497", "N 2.935 7.001 16.498", "N 0.845 9.169 16.502", "N 3.756 9.898 16.507", "N 7.938 5.550 16.526", "Ti 2.505 2.425 17.762", "Ti 5.468 3.040 17.786", "Ti 7.550 0.943 17.796", "Ti 3.389 5.272 17.800", "Ti 4.160 8.182 17.803", "Ti 1.255 7.512 17.805", "Ti -3.866 8.955 17.810", "Ti 0.479 4.670 17.812", "Ti -0.899 9.644 17.826", "Ti -0.409 1.743 17.827", "Ti 6.262 5.952 17.871", "Ti 8.428 3.881 17.874", "Ti -1.740 6.808 17.893", "N 3.794 3.553 18.684", "N -2.586 10.158 18.690", "N 0.884 2.955 18.691", "N 5.825 1.366 18.747", "N 1.765 5.807 18.752", "N 5.375 9.483 18.754", "N 6.695 4.219 18.769", "N -1.159 5.136 18.775", "N -3.465 7.292 18.777", "N -0.461 7.974 18.800", "N 4.616 6.474 18.802", "N 8.801 2.199 18.814", "N 2.506 8.688 18.970", "Ir 5.172 5.687 20.643", "Ir 9.230 3.090 20.644", "Ir -1.414 7.909 20.645", "Ir -0.138 10.369 20.663", "Ir 6.533 3.368 20.664", "Ir -0.319 5.431 20.665", "Ir 2.393 5.567 20.666", "Ir 5.287 10.157 20.667", "Ir 6.763 7.881 20.669", "Ir 3.842 3.274 20.670", "Ir -2.848 10.258 20.674", "Ir 1.109 3.146 20.675", "Ir 2.510 10.250 20.707", "Ir 1.184 7.924 20.712", "Ir 3.858 7.929 20.713", "Ir 7.953 5.562 20.823"]}, "run_times": ["search for the interface's forms with the learned potentials PET-MAD-XS and PET-MAD, 2 runs (155 atoms): 611 to 1,303 s each on 16 vCPUs (AMD EPYC, Intel Xeon).", "r²SCAN relaxation of a bulk crystal, in our DFT code, 2 runs (4 to 8 atoms): 11 to 16 s each on 8 vCPUs (AMD EPYC).", "r²SCAN relaxation, in our DFT code, 31 runs (152 to 187 atoms): 14 to 48 s each on one H200.", "r²SCAN relaxation, in our DFT code, 3 runs (154 to 184 atoms): 22 to 30 s each on one H100.", "anneals by molecular dynamics, and relaxations with a learned potential, and not DFT, 4 runs (152 to 155 atoms): 385 to 454 s each on one shared H100.", "r²SCAN single point, in our DFT code, 12 runs (152 to 187 atoms): 12 to 205 s each on one H200.", "search for the second interface's translation with the learned potential PET-MAD (184 atoms): 251 s on 8 vCPUs (AMD EPYC).", "search for vacancies and extra atoms with the learned potential PET-MAD (184 atoms): 289 s on 16 vCPUs (AMD EPYC).", "r²SCAN+rVV10 relaxation of a bulk crystal, in our DFT code (4 atoms): 14 s on 8 vCPUs (AMD EPYC).", "r²SCAN+rVV10 single point, in our DFT code, 4 runs (184 to 187 atoms): 66 to 188 s each on one H200.", "PBEsol relaxation of a bulk crystal, in our DFT code (4 atoms): 13 s on 8 vCPUs (AMD EPYC).", "PBEsol single point, in our DFT code, 4 runs (184 to 187 atoms): 42 to 69 s each on one H200.", "RPBE relaxation of a bulk crystal, in our DFT code (4 atoms): 10 s on 8 vCPUs (AMD EPYC).", "RPBE single point, in our DFT code, 3 runs (184 to 187 atoms): 41 to 68 s each on one H200.", "RPBE single point, in our DFT code (184 atoms): 71 s on one H100."]}